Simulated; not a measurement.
{"formula": "YSiF7", "space_group": "P2_1/c", "property": "orbital make-up of the electronic states", "method": {"name": "r²SCAN, with Löwdin's projections of the states", "program": "our DFT code", "known_error": "In our tests on 61 crystals, our DFT code and VASP agreed within 0.05 eV on a centre and 1 point on a share nine times in ten, but another choice of orbitals often changes a share by 10 to 60% of itself, and typically moves a centre by 0.1 eV, or by 0.3 for an early metal's d and 0.7 for a metal's p."}, "notes": ["Our DFT code projects the states on free atoms' orbitals, made orthogonal by Löwdin's method, and our own script averages over energy, so counts and shares are approximate.", "A shell's centre is the mean energy of the middle 80% of its filled states, over all its element's atoms, and its marks are the means around their 10% and 90% points. Its count includes its share of the bonds, so a formally empty shell has one too.", "What a shell has below the lowest energy that is counted, as in the 2s bands of N, O and F, is left out, so its count can be short.", "Energies are from the valence-band top, and states are counted down to −12 eV. A shell may have gaps between its marks, so its centre is a mean and needn't be a level. Weight in a distant band can pull a mark far out, and the centre too.", "The shares of the highest filled and the lowest empty state are means over any states that are degenerate with them. Those within 0.3 eV can differ, since a flatter band nearby can outweigh that state.", "The rest of the states lies in shells that aren't named, such as most elements' outer s, or in no orbital, as between the atoms. Most metals' empty p shells aren't projected on, so their neighbours' counts and shares take in part of that weight.", "The d shell of Y is wide enough to take in part of the neighbours' states, so its weight in the filled states can be too high.", "The remaining notes are on the crystal's structure and ground state.", "The gap of a halide in r²SCAN is typically 25 to 35% too narrow, by our tests."], "values": {"filled_shells": {"Y 4d": {"electrons_per_atom": 0.9, "centre_eV": -2.63, "lower_mark_eV": -4.8, "upper_mark_eV": -0.9}, "Si 3p": {"electrons_per_atom": 0.6, "centre_eV": -4.46, "lower_mark_eV": -4.7, "upper_mark_eV": -3.2}, "F 2p": {"electrons_per_atom": 5.6, "centre_eV": -1.9, "lower_mark_eV": -4.6, "upper_mark_eV": -0.3}}, "shares_within_0.3_eV_of_the_valence_band_top_percent": {"F 2p": 99, "Y 4d": 1}, "shares_within_0.3_eV_of_the_conduction_band_bottom_percent": {"Y 4d": 88, "F 2p": 7, "the rest": 5}, "shares_of_the_highest_filled_state_percent": {"F 2p": 99}, "shares_of_the_lowest_empty_state_percent": {"Y 4d": 69, "F 2p": 4, "the rest": 26}}, "structure": {"cell": {"a": 8.498, "b": 5.166, "c": 11.353, "beta": 118.56}, "sites": [["Y", "4e", 0.1901, 0.2384, 0.2622], ["Si", "4e", 0.2772, 0.7417, 0.0427], ["F", "4e", 0.0371, 0.622, 0.7207], ["F", "4e", 0.0516, 0.7357, 0.9549], ["F", "4e", 0.266, 0.5542, 0.1619], ["F", "4e", 0.2721, 0.0083, 0.1268], ["F", "4e", 0.2862, 0.0305, 0.4622], ["F", "4e", 0.2919, 0.5715, 0.4265], ["F", "4e", 0.4973, 0.2345, 0.3662]], "relaxed_in": "r²SCAN", "starting_structure": "a guess, made by putting other elements into another crystal's structure, and relaxing or resizing it with learned potentials"}, "ground_state": {"method": "r²SCAN", "program": "our DFT code", "energy_above_hull_meV_per_atom": 0, "magnetic_order": "none"}, "notes_on_the_results": {"notes": ["The remaining notes are on the crystal's structure and ground state.", "An estimate puts this formula's other structure higher. It rests on a stored DFT result in our DFT code's r²SCAN+rVV10, shifted by a fit to the scale of our DFT code's r²SCAN. Only the shift depends on a structure that a learned potential relaxed."]}, "run_times": {"this_property": ["Our DFT code, r²SCAN single point with density of states (36 atoms, 45 k-points, 462-point k-mesh for the density of states): 61 s on 16 vCPUs (AMD EPYC)."]}}